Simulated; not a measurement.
{"material": "R-3m B₁₃C₂(0001) on Pnma GdScO₃(110)", "family": "metals on semiconductors and insulators", "design": {"substrate": "GdScO3", "film": "B13C2", "fit": 1}, "method": "One abrupt interface between two stoichiometric slabs in vacuum, at 0 K, with the film strained to the substrate. Indices are on the axes of each space group's standard setting. Each crystal was relaxed beforehand in r²SCAN+rVV10 in VASP. The learned potential PET-MAD ranked its faces and endings, and with D3 chose the arrangement, and but for magnetic metals and some other magnets set the film's thinning and inner displacements and each slab's far face, which DFT holds as they are. r²SCAN+rVV10 in our DFT code (PAW, 480 eV, dipole correction) relaxed up to 6 Å on each side of the interface, and the same atoms of each slab alone, for up to three pairs of endings. The values are those of the pair with the highest work of separation less the cost of its two cuts, which is the potential's less what the bare slabs gain in DFT. Band edges are those of the unstrained bulk crystals in HSE06, plus any spin–orbit shift from r²SCAN in VASP, lined up by the atoms' potentials in each slab's middle, and followed to the interface along any field there.", "check_against_measurements": {"summary": "The barriers were compared with published measurements on 249 pairs, whatever face was measured and with a pair's two barriers related by its measured gap, and were 0.45 eV off for electrons and 0.53 for holes (root mean square), with the largest misses on wide gaps. Their differences between two substrates under one metal beat predicting none, though for electrons only narrowly without the gaps of over 5 eV, but those between two metals on one substrate didn't: they were 0.44 eV off against 0.38, though 70% of those measured at 0.2 eV or more had the right sign. The works were compared with those of 62 pairs, mostly from liquid drops on ceramics or glass and then raised by 28% (the median by which the solid metals' calculated surface energies exceed their liquids' measured surface tensions), and were 0.76 J/m² too high on average, most of all on nitrides, SiC and diamond, and their differences were worse than predicting none (1.04 against 0.54 J/m²). The dipole is unchecked. Where two metals' barriers were calculated to differ by 0.65 eV or more, the measured difference was typically a third of that, so a ranking of metals is the calculation's, and may not hold in real contacts. The 25 electron barriers that were calculated at 0.6 eV or less, with 1.5 eV or more for holes, were 0.5 eV too low on average. About a fifth of the library was added after this comparison: most of its magnets, ordered alloys and semimetals, every crystal of over 24 atoms, and those with Pr, Nd or a noble gas. Eleven electron barriers with those metals, seven of them Cr's, were then 0.77 eV off, or 0.43 without Cr on BN, which was 2.2 eV too low. Three more were stopped unfinished.", "properties": {"electron barrier": {"bar": "missed, with an error in a change of substrate of 0.63 eV, against a bar of 0.40 and 1.31 for predicting no change", "least_change_taken_as_resolved": "0.65 eV"}, "hole barrier": {"bar": "missed, with an error in a change of substrate of 0.80 eV, against a bar of 0.40 and 1.71 for predicting no change", "least_change_taken_as_resolved": "0.8 eV"}}, "failed": {"a barrier's change between two metals on one substrate": "an error of 0.44 eV, against a bar of 0.40 and 0.38 for predicting no change", "work of separation": "an error in a change of 1.04 J/m², against a bar of 0.45 and 0.54 for predicting no change"}}, "known_limit": "Against measurements of liquid metals on crystals with a gap, this method's works of separation did worse than predicting no change. They are those of ideal, clean faces, and can be many times the measured ones, above all on diamond, SiC and nitrides. Where our DFT code holds a lanthanide's 4f shell in the core, it uses pslibrary's PAW files with an added f projector. That projector was set by agreement with VASP, so a repeat in VASP isn't wholly independent.", "warnings": ["The 4f electrons of Gd are held in the core, as for a trivalent atom, by pslibrary's PAW files with an added f projector that was set by agreement with VASP.", "Nothing tests how far the two crystals would react in time, or whether this interface could be grown. Other faces, endings or oxygen contents can give very different values."], "caution": "Some of these results are doubtful; see the notes after them.", "substrate": {"formula": "GdScO3", "space_group": "Pnma", "lattice_lengths_A": [5.74, 7.91, 5.451], "face": "(110)", "cells_in_the_ending": 1, "outer_planes_before_relaxing": "Gd, O₂ at 0.4 Å, O at 0.9 Å, Sc₂ at 1.5 Å (the cut goes through a plane of GdO₄, and leaves it partly filled, with O₂)", "on_the_relaxed_bare_face": "each element's outermost atom lies at a depth of 0.0 Å for Gd, 0.1 Å for O and 1.2 Å for Sc", "hse06_gap_eV": 6.28, "r2scan_rvv10_gap_without_spin_orbit_coupling_eV": 5.03, "spin_orbit_coupling_included": true, "bare_ionisation_energy_eV": 5.73, "bare_electron_affinity_eV": -0.55}, "film": {"formula": "B13C2", "space_group": "R-3m", "lattice_lengths_A": [5.644, 5.644, 12.078], "face": "(0001)", "cells_in_the_ending": 1, "outer_planes_before_relaxing": "B₃, B₃C at 1.0 Å, B₃C at 1.7 Å, B₃ at 2.7 Å", "on_the_relaxed_bare_face": "each element's outermost atom lies at a depth of 0.0 Å for B and 0.8 Å for C", "note": "The lattice lengths are the unstrained crystal's, and the bare levels the strained film's.", "bare_work_function_eV": 4.95}, "fit": "2 cells of B₁₃C₂(0001) on 1 of GdScO₃(110), with [11-20] along [001], in 53.3 Å² and 170 atoms; the film is strained by +0.0% and −3.4% in the plane and +0.9% along its normal", "values": {"electron_barrier_eV": 3.0, "hole_barrier_eV": 3.29, "work_of_separation_J_per_m2": 2.85, "shortest_distance_across_A": 1.42, "interface_dipole_eV": 2.51}, "standard_errors": {}, "definitions": {"electron_barrier_eV": "The substrate's conduction edge less the Fermi level.", "hole_barrier_eV": "The Fermi level less the substrate's valence edge.", "work_of_separation_J_per_m2": "The energy to part the interface into two relaxed slabs, with the film still strained.", "shortest_distance_across_A": "The shortest distance between an atom of the substrate and one of the film.", "interface_dipole_eV": "How far joining raises the film's levels against the substrate's, from where a common vacuum level puts them."}, "search": ["the learned potential PET-MAD, with D3's dispersion, relaxed 96 placings of 6 pairs of endings, and has a work of separation of 3.20 J/m² for this one", "GdScO₃ ends, before relaxing and in one cell of its face, in Gd, O₂ at 0.4 Å, O at 0.9 Å, Sc₂ at 1.5 Å (the cut goes through a plane of GdO₄, and leaves it partly filled, with O₂)", "B₁₃C₂ ends, before relaxing and in one cell of its face, in B₃, B₃C at 1.0 Å, B₃C at 1.7 Å, B₃ at 2.7 Å", "the potential has no spin, and was given Y in place of Gd"], "other_endings": ["in the same DFT with GdScO₃ ending in O₂, GdO at 0.7 Å, Sc₂ at 1.4 Å, GdO at 2.1 Å (the cut goes through a plane of GdO₃, and leaves it partly filled, with O₂), which ranks 0.19 J/m² behind: electron barrier 2.69 eV, hole barrier 3.59 eV, dipole +1.11 eV and work of separation 2.76 J/m², with a bare ionisation energy of 7.43 eV for GdScO₃ and B–O nearest across (its joined cell's furthest atom, of Sc, moved 0.50 Å)", "in the same DFT with B₁₃C₂ ending in B, B₃ at 0.6 Å, B₃C at 1.6 Å, B₃C at 2.4 Å, which ranks 0.32 J/m² behind: electron barrier 2.43 eV, hole barrier 3.85 eV, dipole +3.42 eV and work of separation 2.49 J/m², with a bare work function of 5.30 eV for B₁₃C₂ and B–O nearest across (its joined cell's furthest atom, of B, moved 0.95 Å; less sure, for a rearranged bare slab)"], "bonding": "shortest distance across 1.42 Å (B–O, the film's atom first); contacts within 1.17 times their covalent radii and 0.7 Å of both atoms' shortest: B–O 5.6 per nm² at 1.42–1.44 Å, C–Gd 1.9 per nm² at 2.41 Å, B–Gd 5.6 per nm² at 2.64–2.93 Å, B–Sc 5.6 per nm² at 2.74–2.95 Å", "structure": {"cell_A": [[5.451, 0.0, 0.0], [0.0, 9.773, 0.0], [0.0, 0.0, 44.8]], "symbols": "Gd O O O Sc Sc O Gd O O O O Gd O Sc Sc O Gd O O O O Gd O Sc Sc O Gd O O O O Gd O Sc Sc O Gd O O O O Gd O Sc Sc O Gd O O O O Gd O Sc Sc O Gd O O O O Gd O Sc Sc O Gd O O O O Gd O Sc Sc O O O Gd B B B B C B B B B B B C B B B B B B B C B B B B B B C B B B B B B B C B B B B B B C B B B B B B B C B B B B B B C B B B B B B B C B B B B B B C B B B B B B B C B B B B B B C B B B", "substrate_atoms": 80, "positions_from_the_learned_potential_A": [[5.38, 0.52, 7.11], [0.87, 8.33, 7.2], [3.3, 0.3, 7.29], [4.71, 2.64, 7.61], [2.9, 2.1, 8.28], [0.08, 6.92, 8.31], [1.11, 0.94, 8.86], [2.5, 8.82, 8.98], [2.06, 3.77, 9.05], [4.59, 5.44, 9.37], [1.66, 6.76, 9.44], [4.68, 8.32, 9.5], [0.0, 3.38, 9.57], [3.76, 1.38, 9.93], [5.45, 0.32, 10.57], [2.78, 5.21, 10.34], [1.65, 9.02, 11.07], [0.11, 6.95, 11.37], [0.7, 2.11, 11.39], [3.78, 3.77, 11.56], [1.11, 4.98, 11.68], [3.43, 6.64, 11.87], [2.82, 1.78, 11.95], [4.39, 9.53, 12.22], [2.73, 8.43, 12.76], [0.0, 3.54, 12.76], [1.04, 7.36, 13.36], [2.63, 5.35, 13.63], [2.05, 0.43, 13.68], [4.41, 2.1, 13.88], [1.68, 3.3, 13.96], [4.77, 4.97, 14.16], [5.35, 0.05, 14.21], [3.77, 7.81, 14.48], [0.0, 6.74, 15.08], [2.73, 1.86, 15.08], [1.68, 5.67, 15.68], [0.1, 3.67, 15.95], [0.68, 8.52, 16.0], [3.77, 0.41, 16.2], [1.04, 1.62, 16.28], [3.41, 3.28, 16.48], [2.83, 8.13, 16.53], [4.41, 6.13, 16.8], [2.73, 5.06, 17.4], [0.0, 0.17, 17.4], [1.04, 3.99, 18.0], [2.63, 1.98, 18.27], [2.05, 6.83, 18.32], [4.41, 8.5, 18.52], [1.68, 9.7, 18.6], [4.77, 1.6, 18.81], [5.35, 6.45, 18.85], [3.77, 4.44, 19.12], [0.0, 3.37, 19.73], [2.73, 8.26, 19.73], [1.64, 2.25, 20.31], [0.12, 0.26, 20.57], [0.71, 5.14, 20.66], [3.84, 6.81, 20.76], [1.08, 8.06, 20.95], [3.43, 9.69, 21.08], [2.86, 4.86, 21.19], [4.38, 2.82, 21.4], [2.76, 1.68, 21.9], [0.02, 6.58, 22.12], [1.12, 0.6, 22.66], [2.61, 8.43, 22.86], [2.11, 3.36, 23.22], [4.33, 5.11, 23.0], [1.85, 6.33, 23.08], [4.7, 8.06, 23.29], [5.33, 3.15, 23.38], [3.9, 1.11, 23.55], [5.38, 9.63, 24.27], [2.83, 5.18, 24.44], [1.82, 9.14, 24.97], [0.36, 1.65, 25.25], [4.13, 3.79, 25.25], [2.58, 1.88, 25.07], [1.38, 6.0, 37.69], [0.25, 1.15, 37.22], [4.82, 9.43, 37.22], [1.04, 9.46, 37.15], [0.4, 6.6, 36.69], [0.3, 8.15, 36.33], [1.77, 0.99, 36.32], [4.36, 0.93, 35.97], [3.12, 6.66, 35.54], [4.38, 8.98, 35.54], [1.76, 9.02, 35.69], [3.04, 8.21, 35.28], [0.38, 8.76, 34.56], [1.3, 0.6, 34.57], [4.98, 0.56, 34.48], [3.03, 8.22, 33.84], [0.42, 7.62, 33.21], [2.26, 1.17, 33.2], [4.02, 1.17, 33.2], [3.14, 8.23, 32.42], [3.14, 0.02, 32.13], [1.83, 7.4, 32.13], [4.45, 7.4, 32.13], [0.41, 8.23, 31.52], [1.72, 0.85, 31.53], [4.55, 0.85, 31.52], [0.41, 0.02, 31.24], [3.13, 0.63, 30.42], [1.3, 7.1, 30.42], [4.95, 7.1, 30.45], [0.5, 0.03, 29.81], [3.13, 9.25, 29.08], [2.22, 7.68, 29.04], [4.03, 7.67, 29.11], [0.44, 0.08, 28.36], [0.42, 1.65, 28.13], [4.58, 9.04, 28.03], [1.73, 9.04, 27.95], [3.17, 0.12, 27.38], [1.73, 7.36, 27.32], [4.59, 7.35, 27.44], [0.43, 6.55, 27.28], [3.23, 7.17, 26.36], [4.07, 8.65, 26.41], [2.31, 8.7, 26.25], [4.11, 1.11, 37.69], [2.98, 6.04, 37.22], [2.1, 4.54, 37.22], [3.76, 4.57, 37.15], [3.12, 1.71, 36.69], [3.02, 3.26, 36.33], [4.5, 5.88, 36.32], [1.63, 5.82, 35.97], [0.39, 1.77, 35.54], [1.66, 4.09, 35.54], [4.49, 4.13, 35.69], [0.32, 3.32, 35.28], [3.11, 3.88, 34.56], [4.03, 5.49, 34.57], [2.26, 5.45, 34.48], [0.3, 3.33, 33.84], [3.14, 2.74, 33.21], [4.98, 6.05, 33.2], [1.3, 6.05, 33.2], [0.42, 3.35, 32.42], [0.41, 4.91, 32.13], [4.56, 2.51, 32.13], [1.73, 2.51, 32.13], [3.14, 3.34, 31.52], [4.45, 5.74, 31.53], [1.83, 5.74, 31.52], [3.14, 4.91, 31.24], [0.41, 5.53, 30.44], [4.03, 2.21, 30.47], [2.25, 2.21, 30.47], [3.14, 4.98, 29.81], [0.4, 4.4, 29.14], [4.99, 2.82, 29.18], [1.31, 2.83, 29.17], [3.12, 4.99, 28.37], [3.15, 6.52, 27.99], [1.81, 4.18, 28.04], [4.43, 4.16, 28.1], [0.39, 5.01, 27.41], [4.44, 2.46, 27.56], [1.84, 2.5, 27.52], [3.15, 1.67, 27.38], [0.41, 2.32, 26.5], [1.28, 3.87, 26.4], [4.93, 3.81, 26.45]], "relaxed_positions_A": [[5.38, 0.52, 7.11], [0.87, 8.33, 7.2], [3.3, 0.3, 7.29], [4.71, 2.64, 7.61], [2.9, 2.1, 8.28], [0.08, 6.92, 8.31], [1.11, 0.94, 8.86], [2.5, 8.82, 8.98], [2.06, 3.77, 9.05], [4.59, 5.44, 9.37], [1.66, 6.76, 9.44], [4.68, 8.32, 9.5], [0.0, 3.38, 9.57], [3.76, 1.38, 9.93], [5.45, 0.32, 10.57], [2.78, 5.21, 10.34], [1.65, 9.02, 11.07], [0.11, 6.95, 11.37], [0.7, 2.11, 11.39], [3.78, 3.77, 11.56], [1.11, 4.98, 11.68], [3.43, 6.64, 11.87], [2.82, 1.78, 11.95], [4.39, 9.53, 12.22], [2.73, 8.43, 12.76], [0.0, 3.54, 12.76], [1.04, 7.36, 13.36], [2.63, 5.35, 13.63], [2.05, 0.43, 13.68], [4.41, 2.1, 13.88], [1.68, 3.3, 13.96], [4.77, 4.97, 14.16], [5.35, 0.05, 14.21], [3.77, 7.81, 14.48], [0.0, 6.74, 15.08], [2.73, 1.86, 15.08], [1.68, 5.67, 15.68], [0.1, 3.67, 15.95], [0.68, 8.52, 16.0], [3.77, 0.41, 16.2], [1.04, 1.62, 16.28], [3.41, 3.28, 16.48], [2.83, 8.13, 16.53], [4.41, 6.13, 16.8], [2.73, 5.06, 17.4], [0.0, 0.17, 17.4], [1.04, 3.99, 18.0], [2.63, 1.98, 18.27], [2.05, 6.83, 18.32], [4.41, 8.5, 18.52], [1.68, 9.7, 18.6], [4.77, 1.6, 18.81], [5.35, 6.45, 18.85], [3.77, 4.44, 19.12], [0.0, 3.37, 19.73], [2.73, 8.26, 19.73], [1.64, 2.28, 20.34], [0.11, 0.26, 20.61], [0.68, 5.11, 20.69], [3.83, 6.83, 20.8], [1.08, 8.02, 20.95], [3.39, 9.7, 21.06], [2.86, 4.83, 21.21], [4.38, 2.79, 21.4], [2.76, 1.68, 21.92], [0.01, 6.56, 22.14], [1.14, 0.63, 22.72], [2.62, 8.41, 22.88], [2.16, 3.34, 23.24], [4.32, 5.11, 23.04], [1.83, 6.29, 23.12], [4.77, 8.09, 23.26], [5.34, 3.13, 23.42], [3.92, 1.06, 23.54], [5.4, 9.62, 24.31], [2.77, 5.11, 24.47], [1.82, 9.15, 25.05], [0.33, 1.64, 25.29], [4.12, 3.8, 25.29], [2.6, 1.83, 25.1], [1.41, 6.03, 37.74], [0.28, 1.19, 37.27], [4.85, 9.47, 37.27], [1.06, 9.5, 37.2], [0.42, 6.64, 36.74], [0.32, 8.19, 36.38], [1.8, 1.02, 36.37], [4.38, 0.97, 36.02], [3.14, 6.7, 35.59], [4.41, 9.01, 35.59], [1.79, 9.05, 35.74], [3.07, 8.25, 35.33], [0.41, 8.8, 34.61], [1.33, 0.64, 34.62], [5.01, 0.6, 34.53], [3.06, 8.25, 33.89], [0.44, 7.66, 33.26], [2.28, 1.2, 33.25], [4.05, 1.2, 33.25], [3.17, 8.27, 32.47], [3.17, 0.06, 32.18], [1.86, 7.44, 32.18], [4.48, 7.43, 32.18], [0.44, 8.27, 31.57], [1.75, 0.89, 31.58], [4.58, 0.89, 31.57], [0.44, 0.06, 31.29], [3.16, 0.68, 30.49], [1.32, 7.13, 30.49], [4.98, 7.13, 30.51], [0.46, 0.08, 29.86], [3.15, 9.28, 29.13], [2.25, 7.72, 29.1], [4.07, 7.69, 29.18], [0.44, 0.12, 28.42], [0.42, 1.69, 28.17], [4.6, 9.07, 28.1], [1.73, 9.08, 28.03], [3.17, 0.15, 27.44], [1.73, 7.38, 27.4], [4.6, 7.38, 27.51], [0.43, 6.57, 27.34], [3.22, 7.24, 26.46], [4.04, 8.67, 26.49], [2.29, 8.73, 26.34], [4.14, 1.15, 37.74], [3.01, 6.07, 37.27], [2.12, 4.58, 37.27], [3.79, 4.61, 37.2], [3.15, 1.75, 36.74], [3.05, 3.3, 36.38], [4.53, 5.91, 36.37], [1.66, 5.86, 36.02], [0.42, 1.81, 35.59], [1.68, 4.13, 35.59], [4.51, 4.17, 35.74], [0.34, 3.36, 35.33], [3.13, 3.91, 34.61], [4.06, 5.52, 34.62], [2.28, 5.48, 34.53], [0.33, 3.36, 33.89], [3.17, 2.77, 33.26], [5.01, 6.09, 33.25], [1.32, 6.09, 33.25], [0.44, 3.38, 32.47], [0.44, 4.95, 32.18], [4.58, 2.55, 32.18], [1.75, 2.55, 32.18], [3.17, 3.38, 31.57], [4.48, 5.78, 31.58], [1.85, 5.78, 31.57], [3.16, 4.94, 31.29], [0.43, 5.57, 30.5], [4.06, 2.24, 30.52], [2.27, 2.25, 30.51], [3.13, 4.99, 29.87], [0.41, 4.46, 29.18], [5.0, 2.85, 29.24], [1.34, 2.85, 29.2], [3.12, 5.01, 28.42], [3.16, 6.55, 28.08], [1.81, 4.21, 28.09], [4.44, 4.19, 28.14], [0.4, 5.03, 27.44], [4.43, 2.49, 27.61], [1.84, 2.53, 27.53], [3.15, 1.7, 27.44], [0.38, 2.33, 26.54], [1.26, 3.88, 26.42], [4.9, 3.81, 26.5]], "largest_force_eV_per_A": 0.047}, "notes_on_the_results": {"warnings": ["GdScO₃'s bare levels, and so the dipole, are those of its partly filled plane, and may be far from a real surface's. So may the line-up, where the crystals hardly bond."]}, "run_times": ["structure search with the learned potential PET-MAD and D3 (170 atoms): 961 s on 16 vCPUs (AMD EPYC).", "r²SCAN+rVV10 potentials and edges of a bulk crystal in our DFT code (20 atoms): 10 s on 16 vCPUs (AMD EPYC).", "HSE06 band edges of a bulk crystal in our DFT code (20 atoms): 62 s on 60 vCPUs (AMD EPYC).", "r²SCAN+rVV10 relaxation of a slab in our DFT code, 7 runs (80 to 170 atoms): 250 to 3,715 s each on 16 vCPUs (AMD EPYC, Intel Xeon).", "r²SCAN+rVV10 single point of a slab in our DFT code, 5 runs (80 to 170 atoms): 218 to 2,353 s each on 16 vCPUs (AMD EPYC, Intel Xeon).", "r²SCAN+rVV10 relaxation of a slab in our DFT code, 2 runs (90 atoms): 74 to 93 s each on 16 vCPUs (AMD EPYC).", "r²SCAN+rVV10 single point of a slab in our DFT code, 2 runs (90 atoms): 31 to 50 s each on 16 vCPUs (AMD EPYC)."]}